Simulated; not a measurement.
{"reaction": "PtF6 + SiH3N(CH3)2 → Pt(N(CH3)2)F5 + SiH3F", "what": "Exchange of ligands in the gas: F on Pt changes places with N(CH3)2 on the Si of SiH3N(CH3)2.", "about": "One reaction of two uncharged molecules in the gas. The first is a precursor for atomic layer or chemical vapour deposition, a fragment of one or the product of its earlier exchanges, and the other a co-reactant, etchant, by-product or radical that it may meet. Such reactions run where doses overlap, and are only analogues of those on a surface. The reaction was listed by rule, so the same pair may react faster in another way, and its molecules may never have been made. Each is taken as a monomer, though some, such as BH3 and many of Al's, dimerise. Formulas show which atoms are joined, and no multiple bonds.", "method": {"program": "PySCF 2.15.1, in Gaussian basis sets with density fitting. Elements beyond Kr have scalar-relativistic core potentials, and lighter ones no relativity.", "search": "The learned potential OrbMol-v2 searched each molecule's shapes, conformers and spins. It sought the path from random guesses with the bonds half made, and by drawing the free molecules together, and followed each saddle down on both sides. Isomers of one complex are taken to interconvert freely.", "structures": "The lowest few forms of each molecule and the lowest path's saddles were relaxed in ωB97X-D3(BJ), in def2-TZVP with def2-SVP on C and H. So were that path's intermediates, and the reactants' complex and the deepest one where the potential binds them by over 34 kJ/mol, in one whole spin. That functional also gave the harmonic vibrations (by finite differences), the dipoles, the Mayer bond orders and the Hirshfeld charges, whose free atoms are spherical, spin-restricted Hartree–Fock ones.", "energies": "Single points on those structures in def2-TZVPD, with no counterpoise correction. ωB97M-V is the main method, and each molecule has the spin that is lowest in it. Open shells are unrestricted, and so is a singlet saddle, pair's complex or molecule with a partly filled d shell, where ωB97X-D3(BJ) finds that lower. Those states were tested for stability only in that functional, from which the others start. The d⁰ molecules of Cr, Ru and Os were tested too, unless a doubt says otherwise, but are taken as open shells only where all four functionals prefer that by 8 kJ/mol or more, since exact exchange favours it. Other singlet molecules are restricted and untested. r²SCAN has no exact exchange, and usually puts barriers too low. Spin–orbit coupling is left out, but for the levels of free O, OH and halogen atoms, which are from separate first-order PBE0 runs in our DFT code.", "thermal_terms": "Ideal gases at 1 bar, of rigid rotors with unscaled harmonic vibrations, each in one conformer. The entropy of modes under about 100 cm⁻¹ is damped by Grimme's formula. All the methods share these terms.", "rates": "Transition-state theory from the free reactants over each saddle, with Eckart's tunnelling. That is in series with their meeting, as hard spheres 5 Å across, and with the products' parting, by detailed balance with such a meeting (or for a single product, with its falling apart at kT/h). They're forward rates, in the limit of high pressure, with any complex in a steady state. An error of 10 kJ/mol changes one eightfold at 300 °C. The shared entropies' error can be tenfold too, and isn't in the spread."}, "known_errors": ["Against measurements on small molecules, ωB97M-V missed three of our five marks. Its reaction enthalpies are off by 7 kJ/mol on average (8%) in 27 cases with no transition metal, which passed, and by 20 (24%) in 14 with one, which missed. Its 16 rates of abstraction are off threefold on average, which passed. Its 12 other rates are off twentyfold, and their changes between like cases by 106%, which missed. The worst are its only two of transition metals: Ti(NMe2)4 with NH3 is ten million times too slow, for no known reason, and Fe(CO)4 with H2, which changes spin, 20,000 times too fast. Its 20 activation energies are off by 7 kJ/mol (42%), which missed. In that order CCSD(T), which lacks that Ti case, is off by 6%, 16%, elevenfold, eightfold and 21%. Four more cases have no calculated rate. Nearly all the rates are of silanes and germanes, and none is of Mo, W, Ru, Rh or Ir, nor of an exchange between centres, a silylation, an addition to an oxo or a transfer of O.", "In 47 random cases with a rate, most of them small, a separate search from other random starts gave one over ten times higher in 1 (2%), by 300,000 times, and over ten times lower in 2.", "DFT refines only the potential's lowest saddle for a stage, unless that fails. "], "molecules": {"PtF6": {"spin": "triplet", "other_spins_over_it_kJ_mol": {"singlet, as one determinant that mixes spins (⟨S²⟩ is 1.00 in ωB97M-V), so the pure spin's gap can be twice this": {"ωB97M-V": 18.5, "PW6B95-D3(BJ)": 15.6, "PBE0-D3(BJ)": 16.4, "r²SCAN-D4": 15.9}}, "reacting_bonds": ["Pt–F 1.82 Å, order 0.93"], "charges_e": ["Pt +1.05"], "dipole_D": 0.0, "symmetry_number": 24}, "SiH3N(CH3)2": {"spin": "singlet", "reacting_bonds": ["Si–N 1.72 Å, order 1.11"], "charges_e": ["Si +0.34"], "dipole_D": 1.06, "symmetry_number": 1}, "Pt(N(CH3)2)F5": {"spin": "singlet", "other_spins_over_it_kJ_mol": {"triplet": {"ωB97M-V": 13.0, "PW6B95-D3(BJ)": 18.9, "PBE0-D3(BJ)": 13.6, "r²SCAN-D4": 20.2}}, "reacting_bonds": ["Pt–N 1.91 Å, order 0.96"], "charges_e": ["Pt +0.86"], "dipole_D": 9.55, "symmetry_number": 2}, "SiH3F": {"spin": "singlet", "reacting_bonds": ["Si–F 1.61 Å, order 1.06"], "charges_e": ["Si +0.43"], "dipole_D": 1.32, "symmetry_number": 3}}, "reaction_enthalpy_at_298_K_kJ_mol": {"ωB97M-V": -407.2, "PW6B95-D3(BJ)": -397.6, "PBE0-D3(BJ)": -379.8, "r²SCAN-D4": -354.1, "range": "53.1 kJ/mol, 14% of their mean size", "signs": "agree"}, "of_which_zero_point_kJ_mol": -4.4, "reaction_entropy_at_298_K_J_mol_K": -14.0, "ωB97M-V_reaction_free_energy_at_1_bar_kJ_mol": {"100 °C": -402.0, "200 °C": -400.7, "300 °C": -399.5, "400 °C": -398.3}, "paths": [{"whole_spin": "singlet", "tries": 240, "path": "None was found, which doesn't show that the reaction is slow."}, {"whole_spin": "triplet", "tries": 128, "path": "The lowest found. A lower one may exist.", "stages": [{"no_saddle_in_DFT": "The potential has one between the reactants' complex and an intermediate. DFT converged no saddle from it.", "electronic_energy_of_the_potentials_saddle_over_the_free_reactants_kJ_mol": {"ωB97M-V": -201.7, "PW6B95-D3(BJ)": -203.0, "PBE0-D3(BJ)": -172.2, "r²SCAN-D4": -155.0, "range": "48.0 kJ/mol, 26% of their mean size", "signs": "agree"}}, {"imaginary_mode_cm-1": "310i", "enthalpy_over_the_free_reactants_at_298_K_kJ_mol": {"ωB97M-V": -244.4, "PW6B95-D3(BJ)": -224.1, "PBE0-D3(BJ)": -193.0, "r²SCAN-D4": -164.6, "range": "79.8 kJ/mol, 39% of their mean size", "signs": "agree"}, "of_which_zero_point_kJ_mol": -7.7, "entropy_at_298_K_J_mol_K": -127.3, "parting": ["Pt–F 2.36 Å, order 0.13", "Si–N 4.10 Å, order 0.00"], "forming": ["Pt–N 2.44 Å, order 0.33", "Si–F 1.68 Å, order 0.79"], "other_bonds_between_the_two": ["F–N 2.15 Å, order 0.12", "F–Si 2.35 Å, order 0.19"], "charge_on_the_first_reactants_atoms_e": -0.68, "spin_on_them": 0.41, "structure_Å": "Pt 0.00 0.00 0.00; F 0.30 1.90 1.36; F -1.90 0.32 0.01; F 1.92 -0.16 0.03; F 0.05 0.25 -1.95; F -0.24 -1.76 -0.50; F -0.07 -0.44 1.86; C -0.99 2.85 -1.27; H -1.07 3.05 -2.35; H -0.99 3.80 -0.70; H -1.81 2.20 -0.94; N 0.24 2.19 -1.04; C 1.59 2.56 -1.27; H 1.82 3.47 -0.69; H 2.25 1.73 -0.96; H 1.72 2.74 -2.35; Si 0.41 1.56 3.00; H 0.70 2.95 3.46; H 1.58 0.73 3.30; H -0.89 1.16 3.57"}], "lowest_complexes_found": [{"what": "the products' complex", "enthalpy_over_the_free_reactants_at_298_K_kJ_mol": {"ωB97M-V": -415.9, "PW6B95-D3(BJ)": -400.9, "PBE0-D3(BJ)": -384.2, "r²SCAN-D4": -354.5, "range": "61.4 kJ/mol, 16% of their mean size", "signs": "agree"}, "entropy_at_298_K_J_mol_K": -118.3, "parting": ["Pt–F 3.67 Å, order 0.00", "Si–N 4.09 Å, order 0.00"], "forming": ["Pt–N 2.00 Å, order 0.68", "Si–F 1.62 Å, order 0.97"], "charge_on_the_first_reactants_atoms_e": -0.52, "spin_on_them": 1.05}, {"what": "an intermediate that of the reacting bonds has only the old Pt–F and the new Si–F", "enthalpy_over_the_free_reactants_at_298_K_kJ_mol": {"ωB97M-V": -317.3, "PW6B95-D3(BJ)": -285.5, "PBE0-D3(BJ)": -249.0, "r²SCAN-D4": -197.4, "range": "119.9 kJ/mol, 46% of their mean size", "signs": "agree"}, "entropy_at_298_K_J_mol_K": -118.8, "parting": ["Pt–F 2.09 Å, order 0.27", "Si–N 6.00 Å, order 0.00"], "forming": ["Pt–N 3.26 Å, order 0.00", "Si–F 1.69 Å, order 0.78"], "other_bonds_between_the_two": ["F–N 2.13 Å, order 0.21", "F–Si 2.57 Å, order 0.14"], "charge_on_the_first_reactants_atoms_e": -0.83, "spin_on_them": 0.19}, {"what": "the reactants' complex", "enthalpy_over_the_free_reactants_at_298_K_kJ_mol": {"ωB97M-V": -283.4, "PW6B95-D3(BJ)": -264.8, "PBE0-D3(BJ)": -246.9, "r²SCAN-D4": -213.0, "range": "70.4 kJ/mol, 28% of their mean size", "signs": "agree"}, "entropy_at_298_K_J_mol_K": -142.8, "parting": ["Pt–F 1.98 Å, order 0.50", "Si–N 1.83 Å, order 0.79"], "forming": ["Pt–N 3.61 Å, order 0.00", "Si–F 2.25 Å, order 0.23"], "charge_on_the_first_reactants_atoms_e": -0.58, "spin_on_them": 1.02}]}], "rates": {"whole_spin": "triplet", "caution": "Some of these results are doubtful; see the notes after them.", "°C": [100, 200, 300, 400], "log10_rate_constant_cm3_per_molecule_and_s": {"ωB97M-V": [-9.5, -9.5, -9.5, -9.4], "PW6B95-D3(BJ)": [-9.5, -9.5, -9.5, -9.4], "PBE0-D3(BJ)": [-9.5, -9.5, -9.5, -9.4], "r²SCAN-D4": [-9.5, -9.5, -9.5, -9.4], "range": [0.0, 0.0, 0.0, 0.0]}, "ωB97M-V_log10_chance_per_collision": [0.0, 0.0, 0.0, 0.0], "ωB97M-V_limited_at_300_°C_by": "the reactants' meeting, so this is only a ceiling, and the need to line up can make the real rate far lower", "ωB97M-V_tunnelling_factor_at_the_highest_saddle": [1.0, 1.0, 1.0, 1.0], "notes_on_the_results": {"caution": ["The singlet path has no rate, and may lie lower."]}}, "doubts": ["An open 5d shell has strong spin–orbit coupling, which is left out, and can move these energies by tens of kJ/mol.", "Some of these results are doubtful; see the notes after them."], "notes_on_the_results": {"doubts": ["Pt(N(CH3)2)F5 mixes spins (⟨S²⟩ is 0.48 in ωB97M-V, for 0), so one determinant describes it poorly, and nothing was projected out.", "In ωB97X-D3(BJ) Pt(N(CH3)2)F5 has a singlet form at least 226 kJ/mol lower, in which one C–H bond has parted and a new H–F bond has formed, so it may not last.", "A stage of the triplet path has no saddle in DFT, and its rate takes that stage to be no bottleneck.", "The rate is the triplet path's, which the products in their lowest spins can reach only by a change of spin. That crossing wasn't calculated, and can make it far slower, unless they can first form in that spin at little cost.", "Its highest saddle lies below the free reactants in electronic energy, where transition-state theory overstates the rate. No barrier was sought on the way into the complex before it.", "The singlet path has no rate, and may lie lower."]}, "run_times": ["search over shapes, conformers and spins, with the learned potential OrbMol-v2, 4 runs (5 to 15 atoms): 13 to 121 s each on 4 vCPUs (AMD EPYC, Intel Xeon).", "ωB97X-D3(BJ) relaxations and vibrations, and single points in four functionals, in PySCF (7 atoms): 4,288 s on 16 vCPUs (AMD EPYC).", "ωB97X-D3(BJ) relaxations and vibrations, and single points in four functionals, in PySCF, 2 runs (5 to 13 atoms): 30 to 245 s each on 4 vCPUs (AMD EPYC).", "ωB97X-D3(BJ) relaxations and vibrations, and single points in four functionals, in PySCF (15 atoms): 3,836 s on 8 vCPUs (AMD EPYC).", "search for a reaction's path, with the learned potential OrbMol-v2, 4 runs (20 atoms): 632 to 1,007 s each on 16 vCPUs (AMD EPYC).", "ωB97X-D3(BJ) saddle search and vibrations, and single points in four functionals, in PySCF, 2 runs (20 atoms): 3,425 to 26,967 s each on 16 vCPUs (AMD EPYC).", "ωB97X-D3(BJ) relaxation of a complex, its vibrations, and single points in four functionals, in PySCF, 3 runs (20 atoms): 4,344 to 6,290 s each on 16 vCPUs (AMD EPYC, Intel Xeon)."]}